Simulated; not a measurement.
{"material": "P3₁21 BiPO₄(0001) on R-3m RbLuSe₂(0001)", "family": "junctions of semiconductors and insulators", "design": {"substrate": "RbLuSe2", "film": "BiPO4", "fit": 1}, "method": "One abrupt interface between two stoichiometric slabs in vacuum, at 0 K, with the film strained to the substrate. Indices are on the axes of each space group's standard setting. Each crystal was relaxed beforehand in r²SCAN+rVV10 in VASP. The learned potential PET-MAD ranked its faces and endings, and with D3 chose the arrangement, and but for magnetic metals and some other magnets set the film's thinning and inner displacements and each slab's far face, which DFT holds as they are. r²SCAN+rVV10 in our DFT code (PAW, 480 eV, dipole correction) relaxed up to 6 Å on each side of the interface, and the same atoms of each slab alone, for up to three pairs of endings. The values are those of the pair with the highest work of separation less the cost of its two cuts, which is the potential's less what the bare slabs gain in DFT. Band edges are those of the unstrained bulk crystals in HSE06, plus any spin–orbit shift, lined up by the atoms' potentials in each slab's middle, and followed to the interface along any field there. The spin–orbit shifts of BiPO₄ are HSE06's own, on that build. They're how far the whole zone's edges move, against the mean potential, when the coupling is turned on. The spin–orbit shifts of RbLuSe₂ are from r²SCAN in VASP.", "check_against_measurements": {"summary": "The valence offsets were compared with published measurements on 103 pairs, whatever face was measured, and the conduction offsets on 40, many of them derived from measured gaps. They were 0.91 and 0.93 eV off (root mean square). Half of the valence offsets were within 0.38 eV, but 19 missed by over 1 eV, and the worst by 3.9 eV. Sorted afterwards, those with a face that is said to be made neutral by a partly filled plane, or with a warning of a field, did no better than predicting no change, and those with a gap of over 6 eV were about 1.2 eV off. The work and the dipole are unchecked. About a fifth of the library was added after this comparison: most of its magnets, ordered alloys and semimetals, every crystal of over 24 atoms, and those with Pr, Nd or a noble gas.", "properties": {"valence offset": {"bar": "missed, with a mean error in a change of 0.92 eV, against a bar of 0.35 and 1.76 for predicting no change", "least_change_taken_as_resolved": "0.95 eV"}, "conduction offset": {"bar": "missed, with a mean error in a change of 0.70 eV, against a bar of 0.35 and 1.42 for predicting no change", "least_change_taken_as_resolved": "0.95 eV"}}}, "known_limit": "Where our DFT code holds a lanthanide's 4f shell in the core, it uses pslibrary's PAW files with an added f projector. That projector was set by agreement with VASP, so a repeat in VASP isn't wholly independent. Our DFT code often warns that a k-mesh, which is shifted off Γ, lacks the crystal's symmetry. For 107 bulk crystals with that warning, the HSE06 gaps were within 0.1 eV of VASP's. Its effect on the slabs is untested.", "warnings": ["The 4f electrons of Lu are held in the core, as for a trivalent atom, by pslibrary's PAW files with an added f projector that was set by agreement with VASP.", "Nothing tests how far the two crystals would react in time, or whether this interface could be grown. Other faces, endings or oxygen contents can give very different values."], "caution": "Some of these results are doubtful; see the notes after them.", "substrate": {"formula": "RbLuSe2", "space_group": "R-3m", "lattice_lengths_A": [4.111, 4.111, 23.668], "face": "(0001)", "cells_in_the_ending": 2, "outer_planes_before_relaxing": "Rb, Se₂ at 2.4 Å", "on_the_relaxed_bare_face": "each element's outermost atom lies at a depth of 0.0 Å for Rb, 2.1 Å for Se and 3.6 Å for Lu", "hse06_gap_eV": 2.65, "r2scan_rvv10_gap_without_spin_orbit_coupling_eV": 2.34, "spin_orbit_coupling_included": true, "bare_ionisation_energy_eV": 1.63, "bare_electron_affinity_eV": -1.03}, "film": {"formula": "BiPO4", "space_group": "P3_121", "lattice_lengths_A": [6.953, 6.953, 6.444], "face": "(0001)", "cells_in_the_ending": 2, "outer_planes_before_relaxing": "BiO₄, P₂ at 1.1 Å, Bi₂O₆ at 2.1 Å, O₂ at 2.4 Å", "on_the_relaxed_bare_face": "each element's outermost atom lies at a depth of 0.0 Å for O, 0.2 Å for Bi and 0.9 Å for P", "note": "The lattice lengths are the unstrained crystal's, and the bare levels the strained film's.", "hse06_gap_eV": 4.91, "r2scan_rvv10_gap_without_spin_orbit_coupling_eV": 4.89, "spin_orbit_coupling_included": true, "bare_ionisation_energy_eV": 8.15, "bare_electron_affinity_eV": 3.24}, "fit": "2 cells of BiPO₄(0001) on 6 of RbLuSe₂(0001), with [1-210] along [1-100], in 87.8 Å² and 180 atoms; the film is strained by +2.4% and +2.4% in the plane and −0.6% along its normal", "values": {"valence_offset_eV": -2.73, "conduction_offset_eV": -0.48, "work_of_separation_J_per_m2": 0.55, "shortest_distance_across_A": 2.75, "interface_dipole_eV": 3.79, "alignment": "staggered (type II), with the lower conduction edge in BiPO₄ and the higher valence edge in RbLuSe₂"}, "standard_errors": {}, "definitions": {"valence_offset_eV": "The film's valence edge less the substrate's.", "conduction_offset_eV": "The film's conduction edge less the substrate's.", "work_of_separation_J_per_m2": "The energy to part the interface into two relaxed slabs, with the film still strained.", "shortest_distance_across_A": "The shortest distance between an atom of the substrate and one of the film.", "interface_dipole_eV": "How far joining raises the film's levels against the substrate's, from where a common vacuum level puts them."}, "search": ["the learned potential PET-MAD, with D3's dispersion, relaxed 32 placings, and has a work of separation of 0.79 J/m² for this one", "RbLuSe₂(0001) is made neutral by a partly filled outer plane, and ends, before relaxing and in 2 cells of its face, in Rb, Se₂ at 2.4 Å", "BiPO₄(0001) is made neutral by a partly filled outer plane, and ends, before relaxing and in 2 cells of its face, in BiO₄, P₂ at 1.1 Å, Bi₂O₆ at 2.1 Å, O₂ at 2.4 Å", "BiPO₄ is chiral, and the search may have laid it in either hand"], "other_endings": [], "bonding": "shortest distance across 2.75 Å (O–Rb, the film's atom first); contacts within 1.17 times their covalent radii and 0.7 Å of both atoms' shortest: O–Rb 8.0 per nm² at 2.75–3.15 Å, P–Rb 2.3 per nm² at 3.17–3.31 Å", "structure": {"cell_A": [[-6.166, -3.56, 0.0], [6.166, -10.681, 0.0], [0.0, 0.0, 57.6]], "symbols": "Rb Se Se Lu Lu Se Se Rb Rb Se Se Lu Lu Se Se Rb Rb Se Se Lu Lu Se Se Rb Rb Se Se Lu Lu Se Se Rb Rb Se Se Lu Lu Se Se Rb Rb Se Se Lu Lu Se Se Rb Rb Se Se Lu Lu Se Se Rb Rb Se Se Lu Lu Se Se Rb Rb Se Se Lu Lu Se Se Rb Bi O O O O P P O O O O Bi Bi O O O O P P O O O O Bi Bi O O O O P P O O O O Bi Bi O O O O P P O O O O Bi Bi O O O O P P O O O O Bi Bi O O O O P P O O O O Bi Bi O O O O P P O O O O Bi Bi O O O O P P O O O O Bi Bi O O O O P P O O O O Bi", "substrate_atoms": 72, "positions_from_the_learned_potential_A": [[-0.02, -7.14, 7.06], [-2.07, -8.31, 9.19], [0.01, -4.74, 9.19], [2.07, -5.93, 10.72], [-2.08, -5.94, 10.73], [0.0, -7.12, 12.27], [2.05, -3.56, 12.28], [-0.0, -4.75, 14.63], [-2.06, -8.31, 14.63], [-2.06, -5.93, 17.05], [2.06, -5.93, 17.05], [-4.11, -7.12, 18.58], [-0.0, -7.12, 18.58], [-0.0, -4.75, 20.1], [-2.06, -8.31, 20.1], [2.06, -5.93, 22.52], [-2.06, -5.93, 22.52], [-0.01, -7.1, 24.84], [2.04, -3.56, 24.84], [-2.09, -8.29, 26.41], [-0.01, -4.73, 26.48], [2.08, -5.96, 27.93], [-2.09, -5.92, 27.92], [-0.17, -7.29, 30.17], [-2.08, -3.57, 7.06], [-4.13, -4.75, 9.19], [4.12, -11.86, 9.19], [0.01, -2.37, 10.72], [2.03, -13.06, 10.73], [-2.05, -3.56, 12.27], [6.16, -10.68, 12.28], [-2.06, -1.19, 14.63], [-4.11, -4.75, 14.63], [-4.11, -2.37, 17.05], [0.0, -2.37, 17.05], [-6.17, -3.56, 18.58], [-2.06, -3.56, 18.58], [-2.06, -1.19, 20.1], [-4.11, -4.75, 20.1], [-0.0, -2.37, 22.52], [-4.11, -2.37, 22.52], [-2.05, -3.58, 24.83], [-6.16, -3.57, 24.8], [-4.13, -4.76, 26.45], [-2.03, -1.2, 26.4], [-0.02, -2.35, 27.91], [-4.1, -2.37, 27.84], [-2.08, -3.21, 30.69], [2.03, -10.7, 7.06], [-0.02, -11.87, 9.19], [2.07, -8.3, 9.19], [4.12, -9.49, 10.72], [-0.02, -9.5, 10.73], [2.06, -10.68, 12.27], [4.1, -7.12, 12.28], [2.06, -8.31, 14.63], [-0.0, -11.87, 14.63], [-0.0, -9.49, 17.05], [4.11, -9.49, 17.05], [-2.06, -10.68, 18.58], [2.06, -10.68, 18.58], [2.06, -8.31, 20.1], [-0.0, -11.87, 20.1], [4.11, -9.49, 22.52], [-0.0, -9.49, 22.52], [2.07, -10.67, 24.8], [-2.05, -10.66, 24.8], [0.02, -11.89, 26.36], [2.08, -8.29, 26.38], [4.15, -9.46, 27.85], [-0.02, -9.52, 27.82], [2.1, -10.62, 30.02], [-2.09, -2.53, 50.3], [3.81, -11.1, 50.37], [-3.55, -7.01, 50.21], [3.51, -8.59, 50.54], [-3.14, -4.5, 50.24], [3.58, -9.73, 49.61], [-3.06, -5.79, 49.41], [2.31, -9.95, 48.67], [-4.1, -5.8, 48.2], [4.71, -9.6, 48.51], [-1.69, -5.92, 48.71], [0.74, -11.44, 48.41], [1.32, -4.32, 48.53], [-3.27, -2.28, 48.44], [3.05, -5.6, 48.34], [-0.72, -9.89, 48.26], [-0.91, -2.76, 48.46], [-2.07, -2.45, 47.44], [-1.95, -9.52, 47.42], [-1.8, -1.21, 46.6], [-1.6, -8.32, 46.5], [3.86, -7.12, 46.45], [-2.3, -3.59, 46.46], [3.81, -9.67, 46.46], [-2.23, -6.17, 46.4], [1.51, -11.13, 46.38], [1.65, -3.96, 46.31], [-0.17, -12.86, 46.14], [-0.09, -5.67, 46.21], [0.78, -12.0, 45.3], [0.84, -4.83, 45.32], [1.77, -12.84, 44.47], [1.77, -5.72, 44.47], [0.07, -11.08, 44.3], [0.07, -3.96, 44.3], [-2.21, -2.63, 44.24], [-2.21, -9.75, 44.24], [3.93, -10.65, 44.21], [-2.24, -7.09, 44.21], [3.28, -8.3, 44.02], [-2.89, -4.74, 44.02], [3.55, -9.57, 43.18], [-2.62, -6.01, 43.18], [2.31, -9.97, 42.35], [-3.86, -6.41, 42.35], [4.68, -9.34, 42.16], [-1.49, -5.78, 42.16], [0.82, -11.62, 42.12], [0.82, -4.5, 42.12], [-3.05, -2.24, 42.07], [3.12, -5.8, 42.07], [-0.67, -9.97, 41.87], [-0.67, -2.85, 41.87], [-1.92, -2.45, 41.04], [-1.92, -9.57, 41.04], [-1.63, -1.18, 40.22], [-1.63, -8.3, 40.22], [3.87, -7.1, 40.02], [-2.3, -3.54, 40.02], [3.84, -9.74, 39.98], [-2.33, -6.18, 39.98], [1.59, -11.11, 39.94], [1.59, -3.99, 39.94], [-0.15, -12.84, 39.74], [-0.15, -5.72, 39.74], [0.82, -11.96, 38.91], [0.82, -4.84, 38.91], [1.77, -12.84, 38.07], [1.77, -5.72, 38.07], [0.07, -11.08, 37.89], [0.07, -3.96, 37.89], [-2.21, -2.63, 37.84], [-2.21, -9.75, 37.84], [3.93, -10.65, 37.8], [-2.24, -7.09, 37.8], [3.28, -8.3, 37.61], [-2.89, -4.74, 37.61], [3.54, -9.57, 36.8], [-2.56, -5.99, 36.79], [2.36, -9.96, 35.89], [-3.7, -6.36, 35.81], [4.7, -9.38, 35.76], [-1.35, -5.75, 35.85], [0.85, -11.65, 35.68], [0.91, -4.43, 35.69], [-3.04, -2.27, 35.63], [3.13, -5.81, 35.61], [-0.69, -10.04, 35.46], [-0.65, -2.8, 35.54], [-1.88, -2.56, 34.63], [-1.9, -9.61, 34.6], [-1.64, -1.31, 33.74], [-1.61, -8.39, 33.72], [3.88, -7.23, 33.62], [-2.15, -3.76, 33.74], [3.94, -9.91, 33.76], [-1.91, -6.08, 33.73], [1.5, -11.07, 33.57], [1.35, -4.05, 33.36], [-0.1, -12.94, 33.47], [0.28, -6.19, 33.94], [0.78, -12.02, 32.55], [0.79, -5.32, 32.71], [1.76, -12.76, 31.71], [1.82, -6.08, 31.87], [-0.14, -11.13, 31.67], [-0.51, -5.17, 31.89], [3.87, -7.02, 31.45]], "relaxed_positions_A": [[-0.02, -7.14, 7.06], [-2.07, -8.31, 9.19], [0.01, -4.74, 9.19], [2.07, -5.93, 10.72], [-2.08, -5.94, 10.73], [0.0, -7.12, 12.27], [2.05, -3.56, 12.28], [0.0, -4.75, 14.63], [-2.06, -8.31, 14.63], [-2.06, -5.93, 17.05], [2.06, -5.93, 17.05], [-4.11, -7.12, 18.58], [0.0, -7.12, 18.58], [0.0, -4.75, 20.1], [-2.06, -8.31, 20.1], [2.06, -5.93, 22.52], [-2.06, -5.93, 22.52], [-0.01, -7.1, 24.96], [2.04, -3.57, 24.95], [-2.09, -8.28, 26.49], [0.0, -4.73, 26.55], [2.1, -5.95, 28.04], [-2.08, -5.91, 27.99], [-0.1, -7.25, 30.2], [-2.08, -3.57, 7.06], [-4.13, -4.75, 9.19], [4.12, -11.86, 9.19], [0.01, -2.37, 10.72], [2.03, -13.06, 10.73], [-2.05, -3.56, 12.27], [6.16, -10.68, 12.28], [-2.06, -1.19, 14.63], [-4.11, -4.75, 14.63], [-4.11, -2.37, 17.05], [0.0, -2.37, 17.05], [-6.17, -3.56, 18.58], [-2.06, -3.56, 18.58], [-2.06, -1.19, 20.1], [-4.11, -4.75, 20.1], [0.0, -2.37, 22.52], [-4.11, -2.37, 22.52], [-2.05, -3.57, 24.95], [-6.16, -3.56, 24.91], [-4.13, -4.76, 26.51], [-2.02, -1.2, 26.46], [-0.01, -2.35, 27.99], [-4.1, -2.35, 27.9], [-2.17, -3.33, 30.64], [2.03, -10.7, 7.06], [-0.02, -11.87, 9.19], [2.07, -8.3, 9.19], [4.12, -9.49, 10.72], [-0.02, -9.5, 10.73], [2.06, -10.68, 12.27], [4.1, -7.12, 12.28], [2.06, -8.31, 14.63], [0.0, -11.87, 14.63], [0.0, -9.49, 17.05], [4.11, -9.49, 17.05], [-2.06, -10.68, 18.58], [2.06, -10.68, 18.58], [2.06, -8.31, 20.1], [0.0, -11.87, 20.1], [4.11, -9.49, 22.52], [0.0, -9.49, 22.52], [2.08, -10.65, 24.92], [-2.06, -10.65, 24.92], [0.02, -11.86, 26.43], [2.08, -8.27, 26.46], [4.17, -9.43, 27.94], [-0.03, -9.52, 27.92], [2.14, -10.63, 30.1], [-2.1, -2.56, 50.3], [3.8, -11.13, 50.38], [-3.56, -7.03, 50.21], [3.5, -8.62, 50.54], [-3.15, -4.53, 50.24], [3.57, -9.75, 49.61], [-3.07, -5.81, 49.41], [2.3, -9.98, 48.67], [-4.11, -5.83, 48.2], [4.7, -9.62, 48.51], [-1.7, -5.95, 48.71], [0.73, -11.46, 48.41], [1.3, -4.34, 48.53], [-3.28, -2.3, 48.44], [3.04, -5.63, 48.34], [-0.73, -9.92, 48.26], [-0.93, -2.79, 48.46], [-2.08, -2.48, 47.44], [-1.96, -9.54, 47.42], [-1.81, -1.24, 46.6], [-1.62, -8.35, 46.51], [3.85, -7.14, 46.45], [-2.32, -3.62, 46.46], [3.8, -9.7, 46.46], [-2.25, -6.2, 46.4], [1.49, -11.15, 46.38], [1.63, -3.99, 46.31], [-0.19, -12.89, 46.14], [-0.1, -5.7, 46.21], [0.77, -12.02, 45.3], [0.83, -4.86, 45.32], [1.76, -12.87, 44.47], [1.76, -5.75, 44.47], [0.06, -11.11, 44.3], [0.06, -3.99, 44.3], [-2.23, -2.65, 44.24], [-2.23, -9.77, 44.24], [3.91, -10.68, 44.21], [-2.25, -7.12, 44.21], [3.27, -8.33, 44.02], [-2.9, -4.77, 44.02], [3.53, -9.6, 43.18], [-2.63, -6.04, 43.18], [2.29, -10.0, 42.35], [-3.87, -6.44, 42.35], [4.66, -9.36, 42.16], [-1.5, -5.8, 42.16], [0.81, -11.65, 42.12], [0.81, -4.53, 42.12], [-3.06, -2.27, 42.07], [3.1, -5.83, 42.07], [-0.69, -9.99, 41.87], [-0.69, -2.87, 41.87], [-1.93, -2.48, 41.04], [-1.93, -9.6, 41.04], [-1.65, -1.2, 40.22], [-1.65, -8.32, 40.22], [3.86, -7.13, 40.02], [-2.31, -3.57, 40.02], [3.82, -9.77, 39.98], [-2.34, -6.21, 39.98], [1.57, -11.13, 39.94], [1.57, -4.01, 39.94], [-0.17, -12.86, 39.74], [-0.17, -5.74, 39.74], [0.8, -11.99, 38.91], [0.8, -4.87, 38.91], [1.76, -12.87, 38.07], [1.76, -5.75, 38.07], [0.06, -11.11, 37.89], [0.06, -3.99, 37.89], [-2.23, -2.65, 37.84], [-2.23, -9.77, 37.84], [3.91, -10.68, 37.8], [-2.25, -7.12, 37.8], [3.27, -8.33, 37.61], [-2.9, -4.77, 37.61], [3.51, -9.6, 36.8], [-2.59, -6.02, 36.78], [2.32, -10.0, 35.91], [-3.73, -6.38, 35.83], [4.66, -9.41, 35.75], [-1.38, -5.78, 35.83], [0.84, -11.68, 35.66], [0.91, -4.46, 35.68], [-3.04, -2.28, 35.65], [3.14, -5.86, 35.6], [-0.69, -10.07, 35.44], [-0.64, -2.82, 35.56], [-1.88, -2.57, 34.65], [-1.9, -9.65, 34.57], [-1.64, -1.31, 33.77], [-1.63, -8.42, 33.7], [3.9, -7.27, 33.59], [-2.16, -3.78, 33.76], [3.95, -9.92, 33.75], [-1.91, -6.08, 33.7], [1.45, -11.1, 33.57], [1.36, -4.05, 33.41], [-0.1, -13.02, 33.48], [0.28, -6.21, 33.91], [0.77, -12.09, 32.55], [0.81, -5.31, 32.71], [1.78, -12.82, 31.75], [1.86, -6.04, 31.88], [-0.18, -11.26, 31.64], [-0.48, -5.13, 31.9], [3.92, -6.9, 31.36]], "largest_force_eV_per_A": 0.07}, "notes_on_the_results": {"warnings": ["Alone, the slab of RbLuSe₂ has states deep in its gap, as a face that isn't fully reconstructed does. Its bare levels, the dipole and the work may therefore be far from a real surface's, and so may the line-up where the crystals hardly bond.", "BiPO₄'s bare levels, and so the dipole, are those of its partly filled plane, and may be far from a real surface's. So may the line-up, where the crystals hardly bond.", "The joined cell has next to no gap in r²SCAN, so the offsets depend on how the states there are filled.", "The joined cell has rearranged, moving an atom of O in BiPO₄ by 1.3 Å, and another search could end elsewhere.", "Alone, the slab of BiPO₄ has rearranged, moving an atom of O by 1.3 Å, much as in the joined cell. Its bare levels are that slab's, and the work is measured against it.", "The comparison with measurements had no search of the whole zone, and took every spin–orbit shift from r²SCAN, so it doesn't test how the edges of BiPO₄ are found here."]}, "run_times": ["structure search with the learned potential PET-MAD and D3 (180 atoms): 784 s on 16 vCPUs (AMD EPYC).", "r²SCAN+rVV10 potentials and edges of a bulk crystal in our DFT code (4 atoms): 6 s on 16 vCPUs (AMD EPYC).", "HSE06 band edges of a bulk crystal in our DFT code (4 atoms): 39 s on 16 vCPUs (AMD EPYC).", "r²SCAN+rVV10 potentials and edges of a bulk crystal in our DFT code (18 atoms): 7 s on 16 vCPUs (AMD EPYC).", "HSE06 band edges of a bulk crystal in our DFT code (18 atoms): 23 s on 16 vCPUs (AMD EPYC).", "r²SCAN+rVV10 relaxation of a slab in our DFT code, 4 runs (72 to 180 atoms): 1,201 to 7,189 s each on 16 vCPUs (AMD EPYC, Intel Xeon).", "r²SCAN+rVV10 single point of a slab in our DFT code, 2 runs (72 to 180 atoms): 490 to 2,223 s each on 16 vCPUs (Intel Xeon).", "r²SCAN+rVV10 relaxation of a slab in our DFT code (108 atoms): 114 s on 16 vCPUs (Intel Xeon).", "r²SCAN+rVV10 single point of a slab in our DFT code (108 atoms): 189 s on 16 vCPUs (Intel Xeon).", "HSE06 band edges of RbLuSe₂, at listed points and over the zone, in our DFT code (4 atoms): 15 s on 16 vCPUs (Intel Xeon).", "HSE06 band edges of BiPO₄, at listed points and over the zone, in our DFT code (18 atoms): 28 s on 16 vCPUs (AMD EPYC).", "HSE06 band edges of BiPO₄ over the zone, without and with spin–orbit coupling, each started from r²SCAN, in our DFT code (18 atoms): 442 s on 16 vCPUs (Intel Xeon)."]}